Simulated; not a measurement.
{"series": "A monolayer of CuGaP₂S₆, of CuInP₂S₆'s type", "what_changes": "the density of added electrons", "about": "These values are gathered from the members' own records, and the series may have further members that aren't given here. A pair of members is compared in the methods that have both. The methods disagree on it if two put it in opposite orders, each by more than any stated margin, and it's otherwise too close to tell if one is within that margin. Signs are counted likewise. A percentage is null where the mean size is within the margin. Agreement between methods doesn't show that they're right.", "quantities": [{"quantity": "the potential's step in the polar form, in mV", "methods_and_checks": ["Plane-wave PAW DFT in VASP, for free-standing layers with static nuclei, each in its method's own structure. Each layer's type of structure is assumed, and it may never have been made in that form. A step is the electrostatic potential in the vacuum above less that below. The top of the reversal is the highest point of the path by which every cell reverses at once, with the lattice held and with no field or carriers. The response to carriers wasn't checked against measurements in these layers. The atoms are held."], "members": [{"member": "−10×10¹³ electrons/cm²", "r²SCAN+rVV10": 533.9, "PBEsol": 463.3, "PBEsol with spin–orbit coupling": 464.6, "LDA": 453.0}, {"member": "−3×10¹³ electrons/cm²", "r²SCAN+rVV10": 508.2, "PBEsol": 451.5, "PBEsol with spin–orbit coupling": 452.8, "LDA": 444.6}, {"member": "−1×10¹³ electrons/cm²", "r²SCAN+rVV10": 489.4, "PBEsol": 444.9, "PBEsol with spin–orbit coupling": 445.7, "LDA": 439.3}, {"member": "0×10¹³ electrons/cm²", "r²SCAN+rVV10": 472.3, "PBEsol": 439.4, "PBEsol with spin–orbit coupling": 439.3, "LDA": 434.3}, {"member": "+1×10¹³ electrons/cm²", "r²SCAN+rVV10": 462.7, "PBEsol": 429.3, "PBEsol with spin–orbit coupling": 429.2, "LDA": 425.2}, {"member": "+3×10¹³ electrons/cm²", "r²SCAN+rVV10": 443.8, "PBEsol": 410.0, "PBEsol with spin–orbit coupling": 409.9, "LDA": 407.6}], "agreement": {"margin": 0.5, "all methods": {"on_each_member's_sign": {"agree": 6, "disagree": 0}, "on_each_pair's_order": {"agree": 15, "disagree": 0}}, "PBEsol against r²SCAN+rVV10": {"on_each_member's_sign": {"agree": 6, "disagree": 0}, "on_each_pair's_order": {"agree": 15, "disagree": 0}, "mean_difference": -45.3, "mean_absolute_difference_as_percent_of_the_mean_size": 9.3, "mean_absolute_difference_in_changes_between_members_as_percent_of_their_mean_size": 44.5}, "PBEsol with spin–orbit coupling against r²SCAN+rVV10": {"on_each_member's_sign": {"agree": 6, "disagree": 0}, "on_each_pair's_order": {"agree": 15, "disagree": 0}, "mean_difference": -44.8, "mean_absolute_difference_as_percent_of_the_mean_size": 9.2, "mean_absolute_difference_in_changes_between_members_as_percent_of_their_mean_size": 42.5}, "LDA against r²SCAN+rVV10": {"on_each_member's_sign": {"agree": 6, "disagree": 0}, "on_each_pair's_order": {"agree": 15, "disagree": 0}, "mean_difference": -51.0, "mean_absolute_difference_as_percent_of_the_mean_size": 10.5, "mean_absolute_difference_in_changes_between_members_as_percent_of_their_mean_size": 52.0}}}, {"quantity": "the energy of the top of the reversal over the polar form, in meV per cell", "methods_and_checks": ["Plane-wave PAW DFT in VASP, for free-standing layers with static nuclei, each in its method's own structure. Each layer's type of structure is assumed, and it may never have been made in that form. A step is the electrostatic potential in the vacuum above less that below. The top of the reversal is the highest point of the path by which every cell reverses at once, with the lattice held and with no field or carriers. The response to carriers wasn't checked against measurements in these layers. The atoms are held."], "members": [{"member": "−10×10¹³ electrons/cm²", "r²SCAN+rVV10": 29.11, "PBEsol": 19.43, "LDA": -2.29}, {"member": "−3×10¹³ electrons/cm²", "r²SCAN+rVV10": 153.54, "PBEsol": 131.48, "LDA": 109.64}, {"member": "−1×10¹³ electrons/cm²", "r²SCAN+rVV10": 195.46, "PBEsol": 168.8, "LDA": 146.3}, {"member": "0×10¹³ electrons/cm²", "r²SCAN+rVV10": 217.41, "PBEsol": 188.41, "LDA": 165.48}, {"member": "+1×10¹³ electrons/cm²", "r²SCAN+rVV10": 215.15, "PBEsol": 186.13, "LDA": 162.09}, {"member": "+3×10¹³ electrons/cm²", "r²SCAN+rVV10": 208.92, "PBEsol": 179.38, "LDA": 153.68}], "agreement": {"margin": 0.05, "all methods": {"on_each_member's_sign": {"agree": 5, "disagree": 1}, "on_each_pair's_order": {"agree": 15, "disagree": 0}}, "PBEsol against r²SCAN+rVV10": {"on_each_member's_sign": {"agree": 6, "disagree": 0}, "on_each_pair's_order": {"agree": 15, "disagree": 0}, "mean_difference": -24.3, "mean_absolute_difference_as_percent_of_the_mean_size": 14.3, "mean_absolute_difference_in_changes_between_members_as_percent_of_their_mean_size": 10.7}, "LDA against r²SCAN+rVV10": {"on_each_member's_sign": {"agree": 5, "disagree": 1}, "on_each_pair's_order": {"agree": 15, "disagree": 0}, "mean_difference": -47.4, "mean_absolute_difference_as_percent_of_the_mean_size": 27.9, "mean_absolute_difference_in_changes_between_members_as_percent_of_their_mean_size": 13.1}}}]}